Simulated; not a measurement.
{"formula": "AgScW2O8", "space_group": "C2/c", "property": "band gap", "method": {"name": "HSE06, without phonons or spin–orbit coupling, but for the values that name the coupling", "program": "dft", "known_error": "In our tests on 25 oxides of early transition metals to which it gave 2 to 4 eV, HSE06 missed the measured gap, mostly an edge of absorption, by 0.4 eV on average, and was usually too wide."}, "notes": ["HSE06's band edges were sought on its k-mesh, at points where the ground state's bands lie at or near their edges, and where its own levels pointed to a narrower gap. So a place that symmetry doesn't fix is usually taken from those bands, and is only rough.", "The change that spin–orbit coupling makes to the gap is from HSE06 made self-consistent with it.", "Coordinates of k are in the reciprocal axes of the conventional cell."], "values": {"band_gap_eV": 3.33, "gap_type": "indirect", "valence_top_at": "near k = (0.69, 0, −0.5)", "conduction_bottom_at": "near k = (0.84, 0, 0.1)", "least_direct_gap_eV": 3.51, "least_direct_gap_at": "near k = (0.81, 0, 0.18)", "band_gap_with_spin_orbit_eV": 3.29, "least_direct_gap_with_spin_orbit_eV": 3.45}, "structure": {"cell": {"a": 9.889, "b": 11.851, "c": 5.044, "beta": 90.28}, "sites": [["Ag", "4e", 0, 0.1498, 0.25], ["Sc", "4e", 0, 0.6675, 0.25], ["W", "8f", 0.246, 0.4111, 0.2594], ["O", "8f", 0.1197, 0.3279, 0.0941], ["O", "8f", 0.135, 0.1932, 0.638], ["O", "8f", 0.138, 0.4387, 0.5722], ["O", "8f", 0.1575, 0.0398, 0.0387]], "relaxed_in": "r²SCAN", "starting_structure": "a guess, made by putting other elements into another crystal's structure, and relaxing or resizing it with learned potentials"}, "ground_state": {"method": "r²SCAN", "program": "dft", "energy_above_hull_meV_per_atom": 0, "band_gap_eV": 2.23, "band_gap_with_spin_orbit_eV": 2.18, "magnetic_order": "none"}, "run_times": {"this_property": ["HSE06 single point with band energies, 2 runs (24 atoms): 37 s (16 k-points, bands at 3 k-points) and 48 s (36 k-points, bands at 7 k-points) on 16 vCPUs (AMD EPYC).", "HSE06+SOC single point with band energies (24 atoms, 16 k-points, bands at 3 k-points): 2.9 min on 32 vCPUs (AMD EPYC).", "Together these used 1.9 vCPU-hours."]}}